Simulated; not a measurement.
{"property": "local vibrational modes of a defect", "host": "monoclinic HfO₂", "formula": "HfO2", "defect": "In on a site of Hf paired with S on a site of O", "symbol": "In_Hf–S_O", "charge": "+3", "space_group_of_the_host": "P2_1/c", "series": ["Local modes of S on a site of O paired with another defect, in monoclinic HfO₂", "Local modes of In_Hf–S_O in monoclinic HfO₂, by charge", "Local modes of In_Hf–S_O(+3) across hosts"], "method": "Every value is calculated by DFT, and not measured, in the plane-wave PAW program VASP 6.6.1, and is in the meta-GGA r²SCAN unless it's under another method's name. The cell has 96 sites, on the lattice of r²SCAN in our DFT code, with one mean-value k-point, a cutoff of 500 eV and the PAW files Hf_sv_GW, In_d, O_GW_new and S_GW. Its charge has a uniform background, and its forces no correction for that. Each run began with a rough one in PBEsol, from neutral atoms, whose mismatch in charge can set off a BRMIX warning there. The form and spin that it starts from were the lowest at this charge in HSE06, in a search of many sites, shapes and spins in our DFT code, on an earlier build, in which this charge is stable for some Fermi levels. That leaves out states whose carrier spreads into the host's bands. Such a search misses a lower form in about 4% of cases. r²SCAN relaxed that start, and moved the light atom (S#1) by ±0.02 Å along three axes. The other force constants began as the perfect supercell's in r²SCAN, with guessed springs for new bonds. Those that a local mode needs were then calculated, by further moves along it, until at least 95% of it lay along calculated moves. That analysis is by our own code. To compare methods, the screened hybrid HSE06 and the GGAs PBEsol and RPBE were each set to relax the defect in that cell, and to move it there along the highest of those modes, up to three (only the highest of a degenerate set), allowing for a small change in their shape. All keep that one lattice. Each method's own would change its values. There is no dispersion term, spin–orbit coupling, temperature or zero-point expansion of the lattice.", "lab_check": "For modes of heavier atoms, r²SCAN passed a check against 45 measured lines in semiconductors, with none in an oxide. It found no mode for one. Its harmonic values of the rest were 2.0% off on average and 9% at worst, and its changes between defects in one host were 8% off, with the right sign in 269 of the 270 that were over 3%. HSE06 was about 2% off, and PBEsol and RPBE 3 to 4% too low. Over both H and heavier atoms, 45 isotope shifts were 4.6% off. Most of the measured lines were read in abstracts, reviews and tables, and no mode in a gap of the host's bands was among them.", "known_error": "In 95 defects in oxides, nitrides and other crystals with wide gaps, a cell of about twice this size changed local modes by 0.5% on average and 2.6% at most, but for one that relaxed otherwise. A 2×2×2 k-mesh changed those of about 120 defects by 0.2% on average and 3% at most. Harder PAW files at 950 eV changed 115 defects' modes by 0.5% on average and 7% at most. Moving every atom changed three defects' by at most 0.2%. A mode near a band's edge can count as local in one cell and not in another, and one can be missed if it's weakly localised, above all in a gap, or if it lies mostly on a displaced neighbour. Under 1,000 cm⁻¹ HSE06's values, which come from its forces, are now and then rough. ", "definitions": "A local mode here lies outside the perfect crystal's phonon bands (over 1% above their top, or in a gap and 2.5% clear of them), and has at least 30% of its kinetic energy on the light atoms and their neighbours. The defect's other atoms may have modes of their own, which are given apart, and only where they were calculated and lie over 2% above the bands. The point group is that of the atoms within about 3 Å of the defect, to 0.05 Å. Modes that it makes degenerate are given as one, at their mean, since the cell's shape and its k-points can split them, and can lower the point group too. Wavenumbers are harmonic unless they're called anharmonic, and are for each element's commonest isotope. Whether a mode shows in infrared absorption or Raman scattering isn't calculated. A light atom's force constants and own wavenumbers are with every other atom held, along its three principal axes, and aren't lines of a spectrum. Its quartiles are those of the wavenumbers among which its kinetic energy along that axis is shared once all atoms move. Inside the host's bands these are rough, since they rest mostly on the perfect crystal's force constants, and are no sharp lines. A small v is a vacancy.", "notes": ["HSE06 has no value for a mode that may mix strongly with others in that method, or that it found unstable.", "RPBE has no value for a mode that may mix strongly with others in that method, or that it found unstable."], "structure_in_r²SCAN": {"shape": "One In lies between the sites, with 6 O at 2.05 to 2.46 Å and 1 S at 2.60 Å. One S lies between the sites, with 2 O at 1.59 to 1.62 Å, 1 In at 2.60 Å and 2 Hf at 2.68 to 2.96 Å. A 4-fold site of O is empty, 3.32 Å from the In and 1.56 Å from the S. A 7-fold site of Hf is empty, 1.46 Å from the In and 1.17 Å from the S. The two empty sites are 2.24 Å apart. Those two atoms are 2.60 Å apart.", "point_group": "C1", "atoms_Å": {"S#1": "0.000 0.000 0.000", "O#2": "1.082 0.674 0.955", "O#3": "-1.082 1.208 0.020", "In#4": "1.314 -0.122 -2.234", "Hf#5": "-2.331 -0.299 1.281", "Hf#6": "0.014 2.433 1.695", "O#7": "-3.364 -1.881 1.857"}, "largest_force_left_eV/Å": 0.009}, "electrons_in_r²SCAN": {"net_spin_μB": 0, "least_gap_within_one_spin_at_the_k_point_eV": 3.77, "energies_of_other_net_spins_above_it_unrelaxed_eV": {"2 μB": 3.28}}, "top_of_the_host's_phonon_bands_in_r²SCAN": "820 cm⁻¹, from the force constants of a perfect cell of 144 sites. Those lack the long-range field of the longest longitudinal optical waves, which may lie higher, or in a gap. Without that field a gap among the optical bands can also close, and a mode in it then isn't listed.", "local_modes": [{"r²SCAN_wavenumber_cm⁻¹": 864, "degeneracy": 1, "lies": "5% above the host's phonon bands, but so near them that the longest longitudinal optical waves, which the cell lacks, may reach it", "motion": "It mainly stretches O#2–S#1.", "shares_of_its_kinetic_energy": {"O#2": 0.56, "S#1": 0.27, "O#3": 0.08}, "moves_for_a_longest_of_1": {"S#1": "-0.23 -0.32 -0.29", "O#2": "0.69 0.40 0.61", "O#3": "-0.21 0.31 -0.04", "O#7": "-0.09 -0.09 0.03"}, "changes_of_bonds_with_those_moves": {"S#1–O#2": 1.46, "S#1–O#3": 0.46, "S#1–In#4": -0.16, "S#1–Hf#5": -0.1, "S#1–Hf#6": 0.44}, "isotopes_in_r²SCAN": [{"change": "³⁴S in place of ³²S at S#1", "wavenumber_cm⁻¹": 858, "shift_cm⁻¹": -6.7}, {"change": "¹⁸O in place of ¹⁶O at O#2", "wavenumber_cm⁻¹": 842, "shift_cm⁻¹": -22.7}], "by_method_cm⁻¹": {"r²SCAN": 864, "HSE06": 903, "PBEsol": 841, "RPBE": 836, "r²SCAN on a shifted 2×2×2 k-mesh": 865}, "methods'_range_as_%_of_their_mean": 7.8}, {"r²SCAN_wavenumber_cm⁻¹": 830, "degeneracy": 1, "lies": "1% above the host's phonon bands, but so near them that the longest longitudinal optical waves, which the cell lacks, may reach it", "motion": "It mainly stretches O#3–S#1.", "shares_of_its_kinetic_energy": {"O#3": 0.44, "S#1": 0.2, "O#7": 0.08, "O#2": 0.03}, "moves_for_a_longest_of_1": {"S#1": "0.38 -0.28 0.06", "O#2": "-0.21 -0.04 -0.13", "O#3": "-0.63 0.77 -0.11", "O#7": "0.26 0.31 -0.10"}, "changes_of_bonds_with_those_moves": {"S#1–O#2": -0.42, "S#1–O#3": 1.46, "S#1–In#4": -0.16, "S#1–Hf#5": 0.29, "S#1–Hf#6": 0.2}, "isotopes_in_r²SCAN": [{"change": "³⁴S in place of ³²S at S#1", "no_value": "It then mixes with other modes, or no longer counts as local."}, {"change": "¹⁸O in place of ¹⁶O at O#3", "no_value": "It then mixes with other modes, or no longer counts as local."}], "by_method_cm⁻¹": {"r²SCAN": 830, "PBEsol": 804, "r²SCAN on a shifted 2×2×2 k-mesh": 831}, "methods'_range_as_%_of_their_mean": 3.2}], "light_atoms_in_r²SCAN": [{"atom": "S#1", "neighbours_Å": {"O#2": 1.593, "O#3": 1.622, "In#4": 2.595, "Hf#5": 2.677, "Hf#6": 2.965}, "principal_axes": [{"axis": "0.53 0.59 0.61", "force_constant_eV/Å²": 34.7, "own_wavenumber_cm⁻¹": 543, "quartiles_cm⁻¹": [240, 360, 860]}, {"axis": "0.75 -0.66 -0.01", "force_constant_eV/Å²": 29.3, "own_wavenumber_cm⁻¹": 500, "quartiles_cm⁻¹": [230, 260, 790]}, {"axis": "-0.40 -0.47 0.79", "force_constant_eV/Å²": 12.6, "own_wavenumber_cm⁻¹": 327, "quartiles_cm⁻¹": [260, 340, 370]}]}], "bonds_by_method_Å": {"mean from S#1 to O#2 and O#3": {"r²SCAN": 1.608, "HSE06": 1.593, "PBEsol": 1.618, "RPBE": 1.627, "r²SCAN on a shifted 2×2×2 k-mesh": 1.608}}, "host_crystal": {"primitive_cell_Å": ["5.1136 0.0000 -0.0068", "0.0000 5.1816 0.0000", "-0.8647 0.0000 5.2237"], "supercell_matrices": {"96 sites": [[0, 0, -2], [2, 0, 1], [-1, -2, 0]]}}, "run_times": ["r²SCAN relaxation, force constants and local modes, in VASP, in the small cell (96 atoms): 5,134 s on 16 vCPUs (AMD EPYC).", "HSE06 relaxation and displacements, in VASP, in the small cell (96 atoms): 5,299 s on 32 vCPUs (Intel Xeon).", "PBEsol relaxation and displacements, in VASP, in the small cell (96 atoms): 1,077 s on 16 vCPUs (AMD EPYC).", "RPBE relaxation and displacements, in VASP, in the small cell (96 atoms): 881 s on 16 vCPUs (AMD EPYC).", "r²SCAN relaxation and displacements, in VASP, in the small cell, on a 2×2×2 k-mesh (96 atoms): 1,597 s on 32 vCPUs (AMD EPYC).", "r²SCAN single point at another spin, in VASP, in the small cell (96 atoms): 242 s on 32 vCPUs (Intel Xeon)."]}